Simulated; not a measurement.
{"material": "amorphous Si₇₂Sc₂₈ oxynitride with 28% N", "family": "silicate, aluminate and oxynitride glasses", "design": {"Al": 0, "Mg": 0, "Sr": 0, "La": 0, "Y": 0, "Sc": 28, "Ta": 0, "Ti": 0, "nitrogen": 28}, "nominal_atomic_percent": {"Si": 27.36, "Sc": 10.64, "O": 44.64, "N": 17.36}, "method": "One small cell of this glass, which a learned potential quenched from the melt. r²SCAN in the DFT code relaxed the atoms without spin, in a cell whose volume the potential had set, and HSE06 was run on the result. A gap lies between a cell's highest filled and lowest empty levels at Γ, so tail and defect states count. The formation energy is from the elements' crystals and O₂ and N₂ molecules, with no correction. The quench is many orders of magnitude faster than any real melt's, and the glass has no hydrogen or pores, so a deposited film may be denser or lighter. This composition may crystallise, unmix or lose nitrogen when it is really melted.", "check_against_measurements": "None of these values has been checked against measurements.", "atoms_in_the_cell": {"N": 14, "O": 35, "Sc": 8, "Si": 22}, "shows_crystalline_order": false, "formation_energy_ev_per_atom": -2.498, "r2scan_gap_ev": 3.012, "hse06_gap_ev": 4.146, "relaxation": {"converged": true, "steps": 6, "energy_change_ev": -0.155, "largest_force_left_ev_per_angstrom": 0.024}, "structure_from_the_learned_potential": {"cubic_cell_side_angstrom": 10.038, "positions_angstrom": {"N": [[7.036, 5.904, 6.611], [4.78, 4.354, 5.686], [2.342, 2.925, 5.394], [9.767, 6.214, 6.765], [6.544, 9.056, 2.434], [1.315, 2.421, 8.162], [4.375, 5.474, 8.269], [0.416, 8.559, 8.632], [8.845, 0.95, 8.351], [2.943, 4.62, 3.563], [9.508, 0.447, 5.768], [2.429, 5.872, 6.124], [2.067, 0.189, 6.758], [0.401, 6.038, 3.998]], "O": [[8.904, 3.557, 7.193], [6.097, 4.253, 0.05], [3.993, 1.893, 7.4], [4.043, 7.189, 2.881], [8.717, 0.355, 3.241], [3.063, 7.922, 7.942], [9.333, 3.236, 9.773], [6.689, 2.782, 4.3], [2.694, 2.12, 2.546], [8.711, 4.371, 4.887], [5.565, 4.952, 2.862], [7.646, 8.725, 7.086], [1.495, 7.784, 1.842], [0.342, 0.519, 0.544], [4.582, 0.923, 4.301], [8.101, 9.111, 0.156], [5.382, 8.247, 0.216], [7.846, 7.988, 4.626], [9.236, 8.085, 2.534], [9.643, 5.498, 1.868], [1.09, 8.151, 5.489], [3.891, 9.939, 2.082], [3.78, 3.171, 9.86], [2.702, 9.942, 9.499], [1.593, 6.079, 8.721], [0.395, 3.256, 3.344], [3.813, 5.57, 0.978], [7.11, 1.144, 6.157], [5.334, 2.409, 2.204], [6.201, 3.43, 7.551], [6.076, 0.732, 0.072], [1.458, 0.192, 4.005], [7.937, 3.924, 2.45], [8.991, 6.209, 9.357], [5.481, 8.021, 5.543]], "Sc": [[8.517, 1.892, 4.653], [4.939, 8.799, 3.798], [0.537, 9.738, 2.379], [8.243, 4.7, 0.375], [5.377, 2.266, 5.825], [5.46, 2.226, 9.052], [2.102, 1.825, 9.976], [3.572, 8.292, 0.912]], "Si": [[0.102, 6.792, 8.413], [0.328, 6.863, 2.51], [2.912, 6.296, 7.751], [9.449, 4.642, 3.397], [8.571, 5.012, 6.442], [9.402, 9.768, 9.447], [8.261, 0.22, 6.884], [5.603, 4.898, 7.035], [2.041, 9.195, 8.166], [6.974, 7.633, 6.019], [4.187, 1.355, 2.779], [0.979, 9.78, 5.505], [7.97, 8.902, 3.262], [0.908, 6.553, 5.552], [9.633, 2.556, 8.326], [2.025, 3.146, 3.679], [3.19, 4.547, 5.323], [4.524, 4.679, 9.827], [2.388, 1.906, 6.901], [6.525, 9.316, 0.693], [6.36, 3.533, 2.91], [4.059, 5.569, 2.638]]}}, "structure_relaxed_by_dft": {"cubic_cell_side_angstrom": 10.038, "positions_angstrom": {"N": [[7.042, 5.902, 6.645], [4.782, 4.36, 5.711], [2.361, 2.937, 5.395], [9.774, 6.23, 6.758], [6.546, 9.016, 2.465], [1.296, 2.411, 8.155], [4.36, 5.464, 8.277], [0.414, 8.56, 8.621], [8.828, 0.949, 8.341], [2.96, 4.635, 3.582], [9.482, 0.42, 5.757], [2.434, 5.876, 6.136], [2.038, 0.197, 6.723], [0.435, 6.023, 3.992]], "O": [[8.917, 3.581, 7.186], [6.09, 4.26, 0.039], [3.97, 1.91, 7.402], [4.057, 7.202, 2.87], [8.721, 0.299, 3.226], [3.049, 7.922, 7.928], [9.294, 3.239, 9.755], [6.678, 2.78, 4.317], [2.695, 2.125, 2.564], [8.692, 4.416, 4.872], [5.585, 4.978, 2.896], [7.643, 8.716, 7.109], [1.492, 7.784, 1.826], [0.36, 0.543, 0.502], [4.569, 0.903, 4.289], [8.126, 9.106, 0.186], [5.388, 8.272, 0.232], [7.882, 7.96, 4.664], [9.242, 8.056, 2.536], [9.64, 5.491, 1.871], [1.077, 8.153, 5.468], [3.908, 9.966, 2.038], [3.783, 3.166, 9.854], [2.705, 9.986, 9.427], [1.572, 6.064, 8.722], [0.413, 3.273, 3.344], [3.82, 5.556, 0.997], [7.098, 1.119, 6.149], [5.314, 2.446, 2.233], [6.195, 3.427, 7.57], [6.109, 0.74, 0.098], [1.419, 0.192, 3.974], [7.925, 3.917, 2.444], [8.969, 6.205, 9.34], [5.501, 8.007, 5.557]], "Sc": [[8.496, 1.811, 4.63], [4.94, 8.802, 3.835], [0.515, 9.719, 2.344], [8.242, 4.719, 0.369], [5.373, 2.276, 5.835], [5.474, 2.232, 9.071], [2.09, 1.831, 9.918], [3.61, 8.304, 0.921]], "Si": [[0.095, 6.795, 8.413], [0.347, 6.856, 2.508], [2.899, 6.289, 7.763], [9.461, 4.649, 3.407], [8.58, 5.031, 6.439], [9.402, 9.776, 9.44], [8.248, 0.204, 6.883], [5.609, 4.899, 7.06], [2.034, 9.199, 8.13], [6.991, 7.618, 6.044], [4.189, 1.363, 2.777], [0.962, 9.777, 5.468], [7.982, 8.843, 3.291], [0.919, 6.553, 5.549], [9.603, 2.561, 8.309], [2.044, 3.159, 3.689], [3.197, 4.559, 5.334], [4.516, 4.675, 9.834], [2.388, 1.906, 6.887], [6.545, 9.329, 0.727], [6.36, 3.548, 2.939], [4.078, 5.579, 2.65]]}}, "run_times": ["a learned potential's quench at 7 K/ps in LAMMPS, 4 melts to a run, 4 runs (400 atoms): 3,137 to 3,172 s each on 4 vCPUs (Intel Xeon).", "a learned potential's quench of 6 small cells in LAMMPS (79 atoms): 176 s on 4 vCPUs (Intel Xeon).", "r²SCAN relaxation, 6 runs (79 atoms): 30 to 69 s each on 16 vCPUs (Intel Xeon).", "r²SCAN single point, 6 runs (79 atoms): 5 to 13 s each on 16 vCPUs (AMD EPYC, Intel Xeon).", "HSE06 single point, 6 runs (79 atoms): 11 to 38 s each on 16 vCPUs (AMD EPYC, Intel Xeon)."]}